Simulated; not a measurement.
{"property": "segregation of a dopant, solute or vacancy to a planar fault", "host": "InN", "host_structure": "wurtzite", "fault": "inversion domain boundary of the type IDB* on (1 0 -1 0)", "guest": "As on a site of In, neutral", "series": ["Guests on sites of In at the inversion domain boundary of the type IDB* on (1 0 -1 0) in wurtzite InN"], "definition": "A segregation energy is that of the cell with the guest at a site, less that with it at the reference, 8.2 Å from the fault's middle. A negative one means that the fault binds the guest. The two elements change places across the boundary, and one side is shifted by c/2, so that as built no like atoms bond. The record is for this charge alone, which needn't be the stable one.", "method": "r²SCAN, with plane waves and PAW, in a fixed periodic cell of 288 sites, in which the faults lie 18 Å apart and the guest 10.6 Å from its images. The learned potential PET-MAD, which knows no charge, relaxed 24 starts, with the guest or its neighbours pushed off each site. r²SCAN relaxed every atom, from each ideal site, and from six pushes of the guest or a neighbour, shaken and without symmetry. The plane waves faded out smoothly about a cutoff of 510 eV, with Gaussian smearing of 0.01 eV, and energies are taken to zero width. The k-mesh was 2×2×1, shifted off Γ. The DFT code's search for lower electronic states ran on each final structure, and included magnetic ones. HSE06 and PBEsol repeated the main sites as single points on r²SCAN's structures, at 480 and 480 eV. The structures were scaled by 0.998 for PBEsol, which brings the pure host to that functional's own volume. There is no spin–orbit coupling, and no vibration or temperature. Neighbours are listed out to 2.64 Å, or to 1.22 times the nearest one's distance if that is more.", "known_errors": "No segregation energy has been checked against a measurement. Wider or longer cells moved ten guests' energies by 0.003 eV (3%) on average, and at most by 0.019. A search with about three times the starts, and harder shakes, changed one of 32 cases drawn at random by over 0.01 eV: an interstitial H, by 0.08. None of those guests had a lone pair.", "doubts": ["Some of these results are doubtful; see the notes after them."], "segregation_energy_on_the_site_nearest_the_fault's_middle_eV": {"r2SCAN": 0.016, "HSE06": 0.01, "PBEsol": 0.02}, "agreement": "A method is within 0.01 of zero, so the sign is unsure. They span 0.01, or 65% of their mean size.", "lowest_site_near_the_fault": {"height_ang": -2.07, "segregation_energy_eV": {"r2SCAN": -0.212, "HSE06": -0.205, "PBEsol": -0.205}}, "sites": [{"height_ang": -1.08, "segregation_energy_eV": {"r2SCAN": 0.016, "HSE06": 0.01, "PBEsol": 0.02}, "r2SCAN": {"without_the_guest": {"neighbours_ang": "2 N at 2.145, 1 N at 2.161, 1 N at 2.207", "bader_charge_e": 1.55}, "neighbours_ang": "2 N at 1.853, 2 N at 1.859", "move_off_the_site_ang": 0.09, "bader_charge_e": 2.11, "gap_on_a_mesh_that_misses_the_band_edges_eV": 0.19}}, {"height_ang": -2.07, "segregation_energy_eV": {"r2SCAN": -0.212, "HSE06": -0.205, "PBEsol": -0.205}, "r2SCAN": {"without_the_guest": {"neighbours_ang": "2 N at 2.141, 2 N at 2.167", "bader_charge_e": 1.56}, "neighbours_ang": "2 N at 1.844, 2 N at 1.860", "move_off_the_site_ang": 0.01, "bader_charge_e": 2.13, "gap_on_a_mesh_that_misses_the_band_edges_eV": 0.19}}, {"height_ang": -4.13, "segregation_energy_eV": {"r2SCAN": 0.041}, "r2SCAN": {"without_the_guest": {"neighbours_ang": "2 N at 2.159, 2 N at 2.167", "bader_charge_e": 1.55}, "neighbours_ang": "4 N at 1.857", "move_off_the_site_ang": 0.02, "bader_charge_e": 2.11, "gap_on_a_mesh_that_misses_the_band_edges_eV": 0.2}}, {"height_ang": -5.15, "segregation_energy_eV": {"r2SCAN": -0.017}, "r2SCAN": {"without_the_guest": {"neighbours_ang": "3 N at 2.161, 1 N at 2.171", "bader_charge_e": 1.55}, "neighbours_ang": "3 N at 1.857, 1 N at 1.861", "move_off_the_site_ang": 0.01, "bader_charge_e": 2.11, "gap_on_a_mesh_that_misses_the_band_edges_eV": 0.2}}, {"height_ang": -7.2, "segregation_energy_eV": {"r2SCAN": 0.01}, "r2SCAN": {"without_the_guest": {"neighbours_ang": "3 N at 2.162, 1 N at 2.170", "bader_charge_e": 1.55}, "neighbours_ang": "4 N at 1.859", "move_off_the_site_ang": 0.02, "bader_charge_e": 2.11, "gap_on_a_mesh_that_misses_the_band_edges_eV": 0.2}}, {"height_ang": -8.22, "role": "the reference", "stands_at_eV": 0.0, "r2SCAN": {"without_the_guest": {"neighbours_ang": "3 N at 2.161, 1 N at 2.171", "bader_charge_e": 1.55}, "neighbours_ang": "4 N at 1.859", "move_off_the_site_ang": 0.02, "bader_charge_e": 2.11, "gap_on_a_mesh_that_misses_the_band_edges_eV": 0.2}}], "relaxation_volume_at_the_reference_from_the_cell's_pressure_r2SCAN_ang3": -4.0, "clean_fault_r2SCAN": {"energy_mJ_per_m2": 209, "expansion_along_the_normal_ang": 0.058, "volume_for_each_site_ang3": 15.64}, "perfect_crystal_r2SCAN": {"space_group": "P6_3mc (186)", "unstrained_cell_to_which_the_indices_refer": {"a_ang": 3.548, "b_ang": 3.548, "c_ang": 5.722, "alpha": 90.0, "beta": 90.0, "gamma": 120.0}, "bulk_modulus_at_fixed_shape_and_sites_GPa": 140, "unstrained_gap_eV": 0.08}, "structures_r2SCAN": {"about": "The atoms are those nearest the guest, in Å from it, with z along the fault's normal.", "cell_ang": [[10.643, 0.0, 0.0], [0.0, 11.444, 0.0], [0.0, 0.0, 36.984]], "at_a_height_of_-1.08_ang": ["As 0.000 0.000 0.000", "N -1.516 0.654 -0.842", "N 1.516 0.653 -0.842", "N 0.000 0.148 1.853", "N 0.000 -1.857 -0.080", "In 0.000 -2.124 2.137", "In -1.803 -2.767 -1.029", "In 1.803 -2.767 -1.029", "In -1.735 0.042 -3.052", "In 1.735 0.042 -3.052", "In -1.729 2.914 -0.948", "In 1.729 2.914 -0.948", "In 3.539 0.091 0.009", "In -3.539 0.091 0.009", "N 0.000 3.644 0.030", "In -1.784 0.780 3.089", "In 1.785 0.780 3.089"], "at_the_reference": ["As 0.000 0.000 0.000", "N 0.000 0.606 -1.754", "N 1.525 0.606 0.874", "N -1.525 0.606 0.874", "N 0.000 -1.860 0.001", "In 1.787 -2.808 1.029", "In -1.787 -2.808 1.029", "In 0.000 -2.812 -2.061", "In 1.741 2.871 1.004", "In -1.741 2.871 1.004", "In 0.000 2.873 -2.009", "In 1.792 -0.006 -3.029", "In -1.792 -0.006 -3.029", "In 1.734 -0.003 3.068", "In -1.734 -0.003 3.068", "In 3.543 -0.002 -0.029", "In -3.543 -0.002 -0.029", "N 0.000 3.600 0.002"]}, "notes_on_the_results": {"doubts": ["In HSE06 the DFT code warned of gap_may_close. That is a numerical caution on a cell with little or no gap, and not a finding.", "The cell is neutral, but by its Bader charge the guest is probably ionised, with two electrons in the conduction band."]}, "run_times": ["r²SCAN relaxation of the perfect crystal, in the DFT code (4 atoms): 14 s on 8 vCPUs (AMD EPYC).", "a search of a boundary's structures on the learned potential PET-MAD (48 atoms): 53 s on 16 vCPUs (AMD EPYC).", "r²SCAN relaxation of a fault, with single points of it and of the perfect crystal, in the DFT code (48 atoms): 321 s on 16 vCPUs (AMD EPYC).", "a search of a guest's sites and forms on the learned potential PET-MAD (288 atoms): 112 s on 16 vCPUs (Intel Xeon).", "r²SCAN runs of the wide cell without a guest, in the DFT code, 2 runs (288 atoms): 19 to 540 s each on 16 vCPUs (AMD EPYC, Intel Xeon).", "r²SCAN relaxation and single point of a guest at one site, in the DFT code, 23 runs (288 atoms): 37 to 49 s each on one H100.", "r²SCAN relaxation and single point of a guest at one site, in the DFT code, 19 runs (288 atoms): 1,214 to 4,882 s each on 16 vCPUs (AMD EPYC, Intel Xeon).", "HSE06 single points on r²SCAN's structures, in the DFT code (288 atoms): 148 s on one H100.", "PBEsol search for the perfect crystal's volume, in the DFT code (4 atoms): 5 s on 8 vCPUs (AMD EPYC).", "PBEsol single points on r²SCAN's structures, in the DFT code, 3 runs (288 atoms): 760 to 1,307 s each on 16 vCPUs (AMD EPYC, Intel Xeon, Intel Xeon 6975P-C)."]}